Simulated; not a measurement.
{"property": "energy of slip along a plane", "host": "ZnS", "host_structure": "zinc-blende", "slip": "slip by 1/2[1 -1 0] on (1 1 1), in the shuffle set", "condition": "2×10²⁰ free electrons per cm³", "series": ["The slip by 1/2[1 -1 0] on (1 1 1), in the shuffle set in zinc-blende ZnS, by free carriers"], "definition": "It's the generalised stacking-fault energy: the excess over the perfect crystal, for each unit of area, as the crystal above a plane slips on that below. Its highest value is the unstable fault energy, and isn't a dislocation's Peierls barrier. On the straight path the atoms and the cell relax only along the normal. Its second half mirrors its first. On the free path they also relax sideways, at right angles to the vector. No atom relaxes along the vector, and the plane keeps its smallest cell, so a lower route may exist. The carriers have a uniform background of opposite charge in place of dopants, in the neutral crystal's lattice. The smearing weakens their binding, and a deep level can draw only on the carriers of this short cell.", "method": "r²SCAN, with plane waves and PAW, in a leaning periodic cell of 14 atoms with no vacuum, and one slip plane in its 22 Å. The learned potential PET-MAD mapped 143 shifts, up to 1.3 Å to either side of the straight path, in the unstrained neutral crystal. Its lowest route gave the free path's starts. The plane waves faded out smoothly about a cutoff of 360 eV, with Gaussian smearing of 0.1 eV, and energies are taken to zero width. It was relaxed on 10×10×1 k-points, and its energy is on 21×21×2. The DFT code's search for lower electronic states ran on each final structure, and included magnetic ones. HSE06, PBEsol and LDA repeated the highest points as single points on r²SCAN's structures, at 300, 300 and 300 eV. The structures were scaled by 0.994 for PBEsol and 0.983 for LDA, which brings the pure host to that functional's own volume. HSE06 took the coarser mesh, and its energies add r²SCAN's change from that to the finer one. There is no spin–orbit coupling, and no vibration or temperature. Neighbours are listed out to 2.85 Å, or to 1.22 times the nearest one's distance if that is more.", "known_errors": "The energy of slip hasn't been checked against measurements. Cells half as long again moved six curves' tops by 0.3% on average. A search on a wider grid, with about four times the points, found no lower unbroken path for any of 20 curves drawn at random. The effect of strain or of carriers hasn't been checked against measurements.", "geometry_r2SCAN": {"vector_in_the_printed_cells_ang": [1.906, -3.301, 0.0], "its_length_ang": 3.812, "gap_between_the_atomic_planes_ang": 2.334}, "straight_path": {"highest_energy_mJ_per_m2": {"r2SCAN": 963, "HSE06": 939, "PBEsol": 917, "LDA": 971}, "agreement": "The methods agree on the sign. They span 54, or 6% of their mean size.", "its_share_of_the_vector": 0.5, "steepest_slope_r2SCAN_GPa": 8.46, "curve_r2SCAN": {"share_of_the_vector": [0.071, 0.143, 0.214, 0.286, 0.357, 0.429, 0.5], "energy_mJ_per_m2": [30.2, 123, 276, 483, 709, 892, 963], "restoring_stress_GPa": [2.26, 4.53, 6.71, 8.25, 7.98, 4.96, 0.0], "expansion_along_the_normal_ang": [0.0, -0.01, -0.02, -0.02, -0.01, 0.02, 0.03], "shortest_distance_across_the_plane_ang": ["Zn–S 2.34", "Zn–S 2.36", "Zn–S 2.41", "Zn–S 2.49", "Zn–S 2.61", "Zn–S 2.78", "Zn–S 2.97"]}, "at_the_highest_point_r2SCAN": {"on_the_coarser_mesh_mJ_per_m2": 960, "nearest_inequivalent_atoms": [{"element": "Zn", "height_ang": -4.29, "neighbours_ang": "4 S at 2.335", "bader_charge_e": 0.96}, {"element": "S", "height_ang": -1.96, "neighbours_ang": "1 Zn at 2.336, 3 Zn at 2.349", "bader_charge_e": -0.94}, {"element": "Zn", "height_ang": -1.14, "neighbours_ang": "3 S at 2.349", "bader_charge_e": 0.99}, {"element": "S", "height_ang": 1.14, "neighbours_ang": "3 Zn at 2.353", "bader_charge_e": -1.02}, {"element": "Zn", "height_ang": 1.97, "neighbours_ang": "1 S at 2.343, 3 S at 2.353", "bader_charge_e": 0.95}, {"element": "S", "height_ang": 4.31, "neighbours_ang": "3 Zn at 2.327, 1 Zn at 2.343", "bader_charge_e": -0.97}], "cell_ang": [[3.812, 0.0, 0.0], [1.906, 3.301, 0.0], [-0.953, -0.55, 21.815]], "atoms_ang": ["S 0.000 0.000 1.149", "Zn 1.906 1.100 1.922", "S 1.906 1.100 4.259", "Zn 3.812 2.201 5.037", "S 3.812 2.201 7.373", "Zn 0.000 0.000 8.195", "S 2.859 1.650 10.468", "Zn 4.764 2.751 11.300", "S 4.764 2.751 13.643", "Zn 0.953 0.550 14.401", "S 0.953 0.550 16.749", "Zn 2.859 1.650 17.514", "S 2.859 1.650 19.856", "Zn 4.764 2.751 20.626"]}}, "free_path": {"highest_energy_mJ_per_m2": {"r2SCAN": 833, "HSE06": 824, "PBEsol": 798, "LDA": 841}, "agreement": "The methods agree on the sign. They span 43, or 5% of their mean size.", "its_share_of_the_vector": 0.5, "curve_r2SCAN": {"share_of_the_vector": [0.071, 0.143, 0.214, 0.286, 0.357, 0.429, 0.5, 0.571, 0.643, 0.714, 0.786, 0.857, 0.929], "energy_mJ_per_m2": [30.1, 121, 266, 452, 642, 783, 833, 783, 642, 452, 266, 121, 30.1], "restoring_stress_GPa": [2.24, 4.39, 6.24, 7.2, 6.36, 3.61, 0.0, -3.61, -6.36, -7.19, -6.24, -4.39, -2.24], "expansion_along_the_normal_ang": [0.0, -0.01, -0.03, -0.05, -0.07, -0.1, -0.11, -0.1, -0.07, -0.05, -0.03, -0.01, 0.0], "move_to_the_side_ang": [-0.02, -0.07, -0.14, -0.27, -0.44, -0.6, -0.7, -0.6, -0.44, -0.27, -0.14, -0.07, -0.02], "shortest_distance_across_the_plane_ang": ["Zn–S 2.34", "Zn–S 2.36", "Zn–S 2.41", "Zn–S 2.48", "Zn–S 2.59", "Zn–S 2.75", "Zn–S 2.93", "Zn–S 2.75", "Zn–S 2.59", "Zn–S 2.48", "Zn–S 2.41", "Zn–S 2.36", "Zn–S 2.34"]}, "at_the_highest_point_r2SCAN": {"on_the_coarser_mesh_mJ_per_m2": 827, "nearest_inequivalent_atoms": [{"element": "Zn", "height_ang": -4.2, "neighbours_ang": "3 S at 2.333, 1 S at 2.338", "bader_charge_e": 0.96}, {"element": "S", "height_ang": -1.87, "neighbours_ang": "1 Zn at 2.315, 1 Zn at 2.331, 2 Zn at 2.356", "bader_charge_e": -0.95}, {"element": "Zn", "height_ang": -1.07, "neighbours_ang": "1 S at 2.315, 2 S at 2.356", "bader_charge_e": 1.0}, {"element": "S", "height_ang": 1.07, "neighbours_ang": "1 Zn at 2.334, 2 Zn at 2.373", "bader_charge_e": -1.04}, {"element": "Zn", "height_ang": 1.92, "neighbours_ang": "1 S at 2.334, 1 S at 2.340, 2 S at 2.373", "bader_charge_e": 0.96}, {"element": "S", "height_ang": 4.26, "neighbours_ang": "3 Zn at 2.328, 1 Zn at 2.340", "bader_charge_e": -0.97}], "cell_ang": [[3.812, 0.0, 0.0], [1.906, 3.301, 0.0], [-1.558, -0.899, 21.676]], "atoms_ang": ["S 0.089 0.051 1.228", "Zn 1.995 1.152 2.004", "S 1.997 1.153 4.337", "Zn 3.905 2.255 5.119", "S 3.858 2.228 7.449", "Zn 0.022 0.013 8.251", "S 2.332 1.347 10.390", "Zn 4.214 2.433 11.242", "S 4.251 2.455 13.581", "Zn 0.440 0.254 14.342", "S 0.438 0.253 16.687", "Zn 2.344 1.353 17.455", "S 2.343 1.353 19.795", "Zn 4.249 2.453 20.568"]}}, "perfect_crystal_r2SCAN": {"space_group": "F-43m (216)", "unstrained_cell_to_which_the_indices_refer": {"a_ang": 5.39, "b_ang": 5.39, "c_ang": 5.39, "alpha": 90.0, "beta": 90.0, "gamma": 90.0}, "bulk_modulus_at_fixed_shape_and_sites_GPa": 79, "unstrained_gap_eV": 2.71, "atoms": [{"element": "S", "neighbours_ang": "4 Zn at 2.334", "bader_charge_e": -0.97}, {"element": "Zn", "neighbours_ang": "4 S at 2.334", "bader_charge_e": 0.96}]}, "run_times": ["r²SCAN relaxation of the perfect crystal, in the DFT code (2 atoms): 7 s on 8 vCPUs (AMD EPYC).", "a search of paths of slip on the learned potential PET-MAD (8 atoms): 25 s on 16 vCPUs (AMD EPYC).", "r²SCAN single points of the perfect crystal, in the DFT code (14 atoms): 93 s on 8 vCPUs (Intel Xeon).", "r²SCAN relaxations and single points along a slip, in the DFT code, 3 runs (14 atoms): 124 to 1,795 s each on 16 vCPUs (AMD EPYC 9755, Intel Xeon 6975P-C).", "HSE06 single points on r²SCAN's structures, in the DFT code (14 atoms): 178 s on 16 vCPUs (Intel Xeon 6975P-C).", "PBEsol search for the perfect crystal's volume, in the DFT code (2 atoms): 4 s on 8 vCPUs (AMD EPYC).", "PBEsol single points on r²SCAN's structures, in the DFT code (14 atoms): 161 s on 16 vCPUs (Intel Xeon Platinum 8488C).", "LDA search for the perfect crystal's volume, in the DFT code (2 atoms): 4 s on 8 vCPUs (AMD EPYC).", "LDA single points on r²SCAN's structures, in the DFT code (14 atoms): 105 s on 16 vCPUs (Intel Xeon 6975P-C)."]}